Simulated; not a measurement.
{"formula": "Ge2P2S6", "space_group": "P2_1/c", "property": "phonon spectrum", "method": {"name": "harmonic phonons by finite displacements in r²SCAN", "program": "The DFT code for the forces and phonopy 4.13 for the interpolation, with our own scripts for the force constants and sums", "known_error": "In our tests of r²SCAN on insulators without moments, the highest optical frequency at Γ, without any longitudinal shift, was typically 1.3% from the measured one (91 crystals) and the entropy at 298 K 1.2% (62), with nine in ten within about 6 and 4%, but one soft polar mode was 30% too low."}, "notes": ["The force constants are from frozen waves at 8 distinct wavevectors, on a superlattice that is at least 12 Å across.", "The LO–TO splitting is from Born charges and ε∞ found by perturbation theory with r²SCAN.", "The optical frequencies at Γ are without the shift of the longitudinal modes.", "The sums over the modes are given whether or not the crystal survives to each temperature, and leave out anharmonicity and thermal expansion.", "An instability between the calculated wavevectors could be missed, as could a weak one to a uniform strain.", "The Debye temperature is that of a Debye spectrum with the same mean frequency, and can lie far from the usual one, which rests on the sound waves.", "The dispersion's lines are in the reciprocal axes of the conventional cell, and run from Γ up to the wave that doubles the primitive cell. A point with * is interpolated, which is least sure for the lowest branches, and can make a real mode imaginary. At ζ = 0 the longitudinal modes have their shift for that direction.", "Wavevectors q are in the reciprocal axes of the conventional cell.", "The remaining notes are on the crystal's structure and ground state.", "The gap in r²SCAN is typically 20 to 30% too narrow, by our tests."], "values": {"has_imaginary_modes": false, "highest_frequency_cm-1": 588, "optical_frequencies_at_gamma_cm-1": [60, 60, 63, 73, 74, 74, 76, 77, 89, 92, 94, 96, 96, 101, 108, 120, 137, 138, 142, 144, 146, 159, 161, 168, 178, 191, 193, 199, 202, 221, 229, 234, 237, 248, 250, 250, 260, 293, 299, 313, 314, 318, 332, 375, 377, 434, 441, 539, 540, 547, 547, 548, 548, 558, 563, 578, 587], "highest_longitudinal_frequency_at_gamma_cm-1": 588, "frequencies_at_zone_boundary_cm-1": {"q = (0, 1/2, 1/2)": [27, 27, 46, 46, 56, 56, 71, 71, 75, 75, 90, 90, 91, 91, 101, 101, 101, 101, 121, 121, 144, 144, 148, 148, 159, 159, 175, 175, 193, 193, 202, 202, 235, 235, 238, 238, 246, 246, 254, 254, 294, 294, 322, 322, 323, 323, 375, 375, 436, 436, 540, 540, 546, 546, 547, 547, 577, 577, 579, 579], "q = (0, 1/2, 0)": [36, 36, 47, 47, 58, 58, 65, 65, 74, 74, 86, 86, 92, 92, 99, 99, 110, 110, 124, 124, 137, 137, 148, 148, 162, 162, 176, 176, 194, 194, 200, 200, 227, 227, 239, 239, 247, 247, 251, 251, 302, 302, 314, 314, 326, 326, 375, 375, 436, 436, 541, 541, 546, 546, 547, 547, 576, 576, 582, 582], "q = (0, 0, 1/2)": [38, 38, 45, 45, 50, 50, 70, 70, 76, 76, 84, 84, 96, 96, 98, 98, 105, 105, 125, 125, 138, 138, 149, 149, 162, 162, 175, 175, 191, 191, 205, 205, 233, 233, 243, 243, 248, 248, 252, 252, 296, 296, 311, 311, 331, 331, 376, 376, 443, 443, 539, 539, 546, 546, 549, 549, 561, 561, 586, 586], "q = (1/2, 0, 0)": [44, 46, 52, 54, 59, 68, 70, 70, 75, 76, 81, 92, 103, 105, 106, 110, 113, 115, 118, 123, 127, 129, 144, 151, 156, 161, 175, 188, 194, 202, 204, 208, 229, 229, 233, 239, 250, 265, 270, 277, 290, 290, 307, 307, 309, 325, 369, 378, 433, 433, 538, 538, 553, 556, 556, 560, 563, 571, 580, 586], "q = (1/2, 1/2, 1/2)": [46, 46, 52, 52, 63, 63, 68, 68, 79, 79, 88, 88, 98, 98, 110, 110, 110, 110, 123, 123, 128, 128, 153, 153, 154, 154, 183, 183, 198, 198, 202, 202, 232, 232, 244, 244, 254, 254, 280, 280, 283, 283, 305, 305, 320, 320, 372, 372, 431, 431, 539, 539, 556, 556, 558, 558, 575, 575, 577, 577], "q = (1/2, 1/2, 0)": [48, 48, 58, 58, 62, 62, 70, 70, 73, 73, 91, 91, 98, 98, 109, 109, 112, 112, 117, 117, 129, 129, 150, 150, 160, 160, 180, 180, 197, 197, 202, 202, 231, 231, 245, 245, 248, 248, 281, 281, 287, 287, 301, 301, 322, 322, 372, 372, 431, 431, 539, 539, 556, 556, 558, 558, 572, 572, 579, 579], "q = (1/2, 0, 1/2)": [52, 52, 56, 56, 63, 63, 68, 68, 82, 82, 84, 84, 100, 100, 105, 105, 110, 110, 118, 118, 130, 130, 152, 152, 158, 158, 181, 181, 194, 194, 208, 208, 229, 229, 242, 242, 258, 258, 273, 273, 287, 287, 305, 305, 323, 323, 373, 373, 433, 433, 538, 538, 554, 554, 561, 561, 567, 567, 583, 583]}, "dispersion_cm-1": {"(ζ, 0, 0)": {"ζ = 0": [0, 0, 0, 60, 60, 63, 73, 73, 74, 76, 77, 92, 94, 94, 96, 98, 101, 108, 120, 137, 138, 142, 144, 146, 159, 161, 168, 182, 191, 193, 202, 204, 229, 234, 237, 243, 248, 250, 250, 260, 299, 303, 313, 314, 323, 332, 375, 377, 436, 441, 539, 540, 547, 548, 548, 558, 559, 563, 587, 588], "ζ = 1/4*": [28, 37, 54, 59, 63, 65, 69, 73, 75, 78, 83, 83, 87, 94, 101, 103, 107, 111, 121, 122, 135, 136, 144, 151, 157, 163, 175, 176, 188, 196, 206, 209, 229, 235, 239, 241, 250, 255, 261, 266, 285, 302, 310, 313, 317, 329, 372, 377, 435, 437, 538, 539, 553, 553, 556, 556, 559, 564, 583, 587], "ζ = 1/2": [44, 46, 52, 54, 59, 68, 70, 70, 75, 76, 81, 92, 103, 105, 106, 110, 113, 115, 118, 123, 127, 129, 144, 151, 156, 161, 175, 188, 194, 202, 204, 208, 229, 229, 233, 239, 250, 265, 270, 277, 290, 290, 307, 307, 309, 325, 369, 378, 433, 433, 538, 538, 553, 556, 556, 560, 563, 571, 580, 586]}, "(0, ζ, 0)": {"ζ = 0": [0, 0, 0, 60, 61, 63, 73, 73, 74, 77, 82, 89, 94, 96, 96, 99, 101, 108, 124, 137, 137, 142, 146, 147, 159, 161, 174, 178, 191, 193, 199, 203, 221, 229, 234, 237, 248, 250, 250, 260, 293, 309, 313, 317, 318, 332, 375, 377, 434, 441, 539, 540, 547, 547, 548, 548, 558, 578, 584, 587], "ζ = 1/4*": [22, 27, 29, 57, 59, 59, 66, 72, 74, 76, 82, 90, 92, 93, 97, 102, 104, 111, 121, 134, 137, 139, 147, 148, 161, 161, 175, 177, 193, 194, 200, 202, 223, 230, 236, 239, 245, 249, 253, 256, 296, 308, 311, 318, 321, 330, 375, 376, 435, 439, 540, 540, 546, 546, 547, 547, 564, 580, 584, 584], "ζ = 1/2": [36, 36, 47, 47, 58, 58, 65, 65, 74, 74, 86, 86, 92, 92, 99, 99, 110, 110, 124, 124, 137, 137, 148, 148, 162, 162, 176, 176, 194, 194, 200, 200, 227, 227, 239, 239, 247, 247, 251, 251, 302, 302, 314, 314, 326, 326, 375, 375, 436, 436, 541, 541, 546, 546, 547, 547, 576, 576, 582, 582]}, "(0, 0, ζ)": {"ζ = 0": [0, 0, 0, 60, 60, 63, 73, 73, 76, 77, 79, 92, 92, 94, 96, 96, 101, 108, 120, 137, 138, 144, 146, 149, 159, 161, 168, 180, 191, 193, 202, 206, 229, 234, 237, 237, 248, 250, 250, 260, 293, 299, 313, 314, 327, 332, 375, 377, 441, 444, 539, 540, 547, 548, 548, 548, 558, 563, 586, 587], "ζ = 1/4*": [21, 23, 27, 53, 57, 61, 70, 72, 75, 77, 81, 90, 94, 95, 95, 99, 100, 108, 120, 132, 138, 141, 148, 149, 161, 162, 170, 179, 191, 192, 203, 206, 231, 234, 238, 242, 248, 248, 250, 257, 294, 298, 312, 313, 328, 332, 375, 376, 442, 444, 539, 540, 546, 547, 549, 549, 559, 562, 586, 586], "ζ = 1/2": [38, 38, 45, 45, 50, 50, 70, 70, 76, 76, 84, 84, 96, 96, 98, 98, 105, 105, 125, 125, 138, 138, 149, 149, 162, 162, 175, 175, 191, 191, 205, 205, 233, 233, 243, 243, 248, 248, 252, 252, 296, 296, 311, 311, 331, 331, 376, 376, 443, 443, 539, 539, 546, 546, 549, 549, 561, 561, 586, 586]}}, "density_of_states": {"bin_width_cm-1": 40, "percent_of_modes": [2, 14, 15, 11, 8, 8, 9, 7, 3, 3, 3, 0, 0, 10, 7]}, "mean_frequency_cm-1": 245, "mean_frequency_by_element_cm-1": {"Ge": 118, "P": 402, "S": 235}, "debye_temperature_of_the_mean_frequency_K": 470, "widest_gap_cm-1": 94, "branch_groups": [{"branches": 32, "range_cm-1": [0, 211], "kinetic_energy_percent": {"S": 58, "Ge": 33}}, {"branches": 14, "range_cm-1": [221, 332], "kinetic_energy_percent": {"S": 79, "Ge": 11, "P": 10}}, {"branches": 2, "range_cm-1": [369, 378], "kinetic_energy_percent": {"S": 83, "P": 16}}, {"branches": 2, "range_cm-1": [431, 444], "kinetic_energy_percent": {"S": 76, "P": 23}}, {"branches": 10, "range_cm-1": [538, 588], "kinetic_energy_percent": {"P": 66, "S": 34}}], "zero_point_energy_meV_per_atom": 45.6, "vibrational_free_energy_meV_per_atom": {"50 K": 45, "100 K": 41, "200 K": 24, "298 K": -1, "600 K": -121, "1000 K": -337}, "vibrational_entropy_J_per_K_mol_atoms": {"50 K": 3.8, "100 K": 10.4, "200 K": 21.3, "298 K": 29.4, "600 K": 45.5, "1000 K": 57.9}, "isochoric_heat_capacity_J_per_K_mol_atoms": {"50 K": 6.5, "100 K": 12.6, "200 K": 18.8, "298 K": 21.5, "600 K": 23.9, "1000 K": 24.6}, "isochoric_specific_heat_at_298_K_J_per_g_K": 0.538, "mean_on_site_force_constant_N_per_m": {"Ge": 86, "P": 360, "S": 144}, "rms_displacement_along_one_axis_at_298_K_Å": {"Ge": 0.141, "P": 0.11, "S": 0.136}, "rms_displacement_along_one_axis_at_0_K_Å": {"Ge": 0.053, "P": 0.048, "S": 0.059}, "rms_displacement_by_axis_at_298_K_Å": {"Ge": {"a": 0.122, "b": 0.149, "c": 0.149}, "P": {"a": 0.093, "b": 0.118, "c": 0.11}, "S": {"a": 0.124, "b": 0.144, "c": 0.134}}}, "structure": {"cell": {"a": 6.346, "b": 7.65, "c": 11.441, "beta": 123.63}, "sites": [["Ge", "4e", 0.2522, 0.1827, 0.2061], ["P", "4e", 0.3734, 0.6021, 0.4231], ["S", "4e", 0.1416, 0.0094, 0.732], ["S", "4e", 0.1818, 0.6905, 0.5076], ["S", "4e", 0.4017, 0.2006, 0.5665]], "relaxed_in": "r²SCAN", "starting_structure": "a guess, made by putting other elements into another crystal's structure, and relaxing or resizing it with learned potentials"}, "ground_state": {"method": "r²SCAN", "program": "dft", "energy_above_hull_meV_per_atom": 46, "magnetic_order": "none"}, "notes_on_the_results": {"notes": ["The zone's boundary is listed only where a wave doubles the cell. The softest mode there has 48% of its kinetic energy on S, 36% on Ge and 16% on P.", "The remaining notes are on the crystal's structure and ground state.", "Another structure of this formula, one built by analogy with a form of SnPS₃, in space group Pc, whose strongest bonds, judged by their lengths, form layers, lies 19 meV per atom below the crystal."]}, "run_times": {"this_property": ["r²SCAN single point, 140 runs: from 7 s (20 atoms, 64 k-points) to 67 s (40 atoms, 32 k-points) on 16 vCPUs, summing to 70 min.", "r²SCAN DFPT permittivity and Born charges with their ground state (20 atoms, 36 k-points, further k-points of its own for the field's response): 1.9 min on 16 vCPUs (Intel Xeon).", "phonopy, phonon spectrum and thermal properties from given force constants (20 atoms): 5 s on 4 vCPUs (AMD EPYC).", "phonopy, phonon density of states from given force constants (20 atoms): 2 s on 4 vCPUs (AMD EPYC).", "phonopy, phonon dispersion from given force constants (20 atoms): 2 s on 4 vCPUs (AMD EPYC).", "Together these used 19 vCPU-hours."]}}